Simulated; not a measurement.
{"formula": "Cm2H4Te", "space_group": "R-3m", "property": "effective masses", "method": {"name": "r²SCAN without spin–orbit coupling or phonons, as the bare bands' conductivity masses, averaged over each edge's carriers at 300 K", "program": "The DFT code and BoltzTraP2 26.3.1", "known_error": "We have no test on magnets or on f bands, whose masses depend strongly on the functional."}, "notes": ["A carrier's mass is the harmonic mean over directions.", "The distance to the next band is the least at one k-point, among the states within 0.1 eV of the edge.", "The masses are averaged over magnetic domains.", "The moments are held in their order, which a real crystal may have lost at 300 K. Another order, even of nearly the same energy, can halve or double a heavy mass.", "In reality an actinide's 5f bands are much changed by spin–orbit coupling and by correlation, which are left out, so the figures for any edge that is made of them are only a rough guide.", "The remaining notes are on the crystal's structure and ground state.", "Nearly all the compounds of Cm from which the hull is built are copies of like elements' compounds, so a missing competing phase is likelier than usual.", "The gap in r²SCAN is typically 20 to 30% too narrow, by our tests.", "With spin–orbit coupling a gap in r²SCAN is usually too narrow, so it needn't be nearer the real one than the gap without.", "r²SCAN can choose the wrong magnetic order, or give one to a crystal that really has none."], "values": {"electron_mass_mₑ": 1.6, "electron_masses_by_direction_mₑ": {"in the ab plane": 1.2, "along c": 4.8}, "electron_density_of_states_mass_mₑ": 3.9, "effective_density_of_conduction_states_at_300_K_per_cm3": 2e+20, "distance_to_the_next_conduction_band_of_its_spin_eV": 0.07, "hole_mass_mₑ": 0.66, "hole_masses_by_direction_mₑ": {"in the ab plane": 0.54, "along c": 1.2}, "hole_density_of_states_mass_mₑ": 1.8, "effective_density_of_valence_states_at_300_K_per_cm3": 6.1e+19, "distance_to_the_next_valence_band_of_its_spin_eV": 0.14}, "structure": {"cell": {"a": 3.934, "c": 23.079}, "sites": [["Cm", "6c", 0, 0, 0.237], ["H", "6c", 0, 0, 0.1381], ["H", "6c", 0, 0, 0.4361], ["Te", "3a", 0, 0, 0]], "relaxed_in": "r²SCAN", "starting_structure": "a guess, made by putting other elements into a known structure and scaling its cell"}, "ground_state": {"method": "r²SCAN", "program": "dft", "energy_above_hull_meV_per_atom": 10, "magnetic_order": "antiferromagnetic"}, "notes_on_the_results": {"notes": ["The magnetic cell is twice as large as the crystal's primitive cell. That folds the bands, so the next band can be the same one, brought from another wavevector."]}, "run_times": {"this_property": ["r²SCAN single point with band energies, 6 runs (14 atoms, 200 k-points, spin-polarised): from 13 s (bands at 2 k-points) to 51 s (bands at 268 k-points) on 16 vCPUs, summing to 3.2 min.", "BoltzTraP2, band interpolation and Boltzmann transport (14 atoms, 14 bands, 548 irreducible k-points): 14 s on 4 vCPUs (AMD EPYC).", "Together these used 53 vCPU-minutes."]}}